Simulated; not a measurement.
{"series": "Selective deposition: Ru(tmm)(CO)₃ [tricarbonyl(trimethylenemethane)ruthenium] on a layer of each inhibitor on bare Cu(100)", "what_changes": "the inhibitor", "about": "These values are gathered from the members' own records, and the series may have further members that aren't given here. A pair of members is compared in the methods that have both. The methods disagree on it if two put it in opposite orders, each by more than any stated margin, and it's otherwise too close to tell if one is within that margin. Signs are counted likewise. A percentage is null where the mean size is within the margin. Agreement between methods doesn't show that they're right.", "quantities": [{"quantity": "the whole precursor's adsorption energy on the full layer, in eV", "methods_and_checks": ["Plane-wave PAW DFT on slabs in the DFT code. Learned potentials proposed the structures, r²SCAN+rVV10 converged them, and any other method is a single point on those. Energies have no zero-point terms. Each member has the fastest of its searched reactions, by transition-state theory at 250 °C and 10 Pa, so the sort can change along the series. A product can fall back until its by-product leaves, or until a further step uses it up, which is assumed to take a second. An H atom that splits off an arriving molecule on a metal is assumed not to return. The layer is one packing in a small periodic cell, on an ideal slab, and a missing molecule repeats in every cell. A real layer has a range of gaps, and boundaries and dirt, and can spread aside to make room. A co-reactant can also change it, as by hydrolysing a silane's remaining ligands. So these numbers don't say whether a real film grows. No barrier in a layer has been checked against a measurement. Forty cases on layers were searched again, from another seed and with twice the effort. In r²SCAN+rVV10, 76 bound states moved by 0.06 eV on average (5% of the binding), and three were lower by 0.2 to 0.9 eV. 126 reactions' tops moved by 0.15 eV (13% of their mean distance from the gas's level): 12 were lower by 0.2 to 1.3 eV, and 14 higher by 0.2 to 1.0. So the fastest rate at 250 °C moved over a hundredfold on 17 of 75 faces. Both searches share their potentials and their rules for sites, and can miss the same path. These are calculated steps on ideal slabs, and no forecast of whether or where a film grows, even where the methods agree. A rule that we built on such steps called 22 of 50 published cases of selective deposition rightly (44%), where always saying “no selectivity” gets 25."], "members": [{"member": "SiMe₃(NMe₂) [(dimethylamino)trimethylsilane]", "r²SCAN+rVV10": -0.58, "rev-vdW-DF2": -0.48, "optB88-vdW": -0.74}]}, {"quantity": "the energy of the fastest reaction's top on the full layer, from the reactants, in eV"}, {"quantity": "the whole precursor's adsorption energy on the layer with one molecule missing, in eV", "methods_and_checks": ["Plane-wave PAW DFT on slabs in the DFT code. Learned potentials proposed the structures, r²SCAN+rVV10 converged them, and any other method is a single point on those. Energies have no zero-point terms. Each member has the fastest of its searched reactions, by transition-state theory at 250 °C and 10 Pa, so the sort can change along the series. A product can fall back until its by-product leaves, or until a further step uses it up, which is assumed to take a second. An H atom that splits off an arriving molecule on a metal is assumed not to return. The layer is one packing in a small periodic cell, on an ideal slab, and a missing molecule repeats in every cell. A real layer has a range of gaps, and boundaries and dirt, and can spread aside to make room. A co-reactant can also change it, as by hydrolysing a silane's remaining ligands. So these numbers don't say whether a real film grows. No barrier in a layer has been checked against a measurement. Forty cases on layers were searched again, from another seed and with twice the effort. In r²SCAN+rVV10, 76 bound states moved by 0.06 eV on average (5% of the binding), and three were lower by 0.2 to 0.9 eV. 126 reactions' tops moved by 0.15 eV (13% of their mean distance from the gas's level): 12 were lower by 0.2 to 1.3 eV, and 14 higher by 0.2 to 1.0. So the fastest rate at 250 °C moved over a hundredfold on 17 of 75 faces. Both searches share their potentials and their rules for sites, and can miss the same path. These are calculated steps on ideal slabs, and no forecast of whether or where a film grows, even where the methods agree. A rule that we built on such steps called 22 of 50 published cases of selective deposition rightly (44%), where always saying “no selectivity” gets 25."], "members": [{"member": "SiMe₃(NMe₂) [(dimethylamino)trimethylsilane]", "r²SCAN+rVV10": -1.5, "rev-vdW-DF2": -0.79, "optB88-vdW": -0.85}]}, {"quantity": "the energy of the fastest reaction's top on the layer with one molecule missing, from the reactants, in eV"}]}